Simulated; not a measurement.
{"material": "C2/c NdB₃O₆(10-1) on I4/mmm SnF₄(001)", "family": "junctions of semiconductors and insulators", "design": {"substrate": "SnF4", "film": "NdB3O6", "fit": 1}, "method": "One abrupt interface between two stoichiometric slabs in vacuum, at 0 K, with the film strained to the substrate. Indices are on the axes of each space group's standard setting. Each crystal was relaxed beforehand in r²SCAN+rVV10 in VASP. The learned potential PET-MAD ranked its faces and endings, and with D3 chose the arrangement, and but for magnetic metals and some other magnets set the film's thinning and inner displacements and each slab's far face, which DFT holds as they are. r²SCAN+rVV10 in our DFT code (PAW, 480 eV, dipole correction) relaxed up to 6 Å on each side of the interface, and the same atoms of each slab alone, for up to three pairs of endings. The values are those of the pair with the highest work of separation less the cost of its two cuts, which is the potential's less what the bare slabs gain in DFT. Band edges are those of the unstrained bulk crystals in HSE06, plus any spin–orbit shift from r²SCAN in VASP, lined up by the atoms' potentials in each slab's middle, and followed to the interface along any field there.", "check_against_measurements": {"summary": "The valence offsets were compared with published measurements on 103 pairs, whatever face was measured, and the conduction offsets on 40, many of them derived from measured gaps. They were 0.91 and 0.93 eV off (root mean square). Half of the valence offsets were within 0.38 eV, but 19 missed by over 1 eV, and the worst by 3.9 eV. Sorted afterwards, those with a face that is said to be made neutral by a partly filled plane, or with a warning of a field, did no better than predicting no change, and those with a gap of over 6 eV were about 1.2 eV off. The work and the dipole are unchecked. About a fifth of the library was added after this comparison: most of its magnets, ordered alloys and semimetals, every crystal of over 24 atoms, and those with Pr, Nd or a noble gas.", "properties": {"valence offset": {"bar": "missed, with a mean error in a change of 0.92 eV, against a bar of 0.35 and 1.76 for predicting no change", "least_change_taken_as_resolved": "0.95 eV"}, "conduction offset": {"bar": "missed, with a mean error in a change of 0.70 eV, against a bar of 0.35 and 1.42 for predicting no change", "least_change_taken_as_resolved": "0.95 eV"}}}, "known_limit": "Our DFT code often warns that a k-mesh, which is shifted off Γ, lacks the crystal's symmetry. For 107 bulk crystals with that warning, the HSE06 gaps were within 0.1 eV of VASP's. Its effect on the slabs is untested.", "warnings": ["The 4f electrons of Nd are held in the core, as for a trivalent atom, by pslibrary's PAW files with an added f projector that was set by agreement with VASP.", "In real NdB₃O₆, 4f levels can lie inside this gap, which may then be narrower by half an eV or more, and neither code has them.", "Nothing tests how far the two crystals would react in time, or whether this interface could be grown. Other faces, endings or oxygen contents can give very different values."], "caution": "Some of these results are doubtful; see the notes after them.", "substrate": {"formula": "SnF4", "space_group": "I4/mmm", "lattice_lengths_A": [4.065, 4.065, 7.606], "face": "(001)", "cells_in_the_ending": 1, "outer_planes_before_relaxing": "F, SnF₂ at 1.9 Å", "on_the_relaxed_bare_face": "each element's outermost atom lies at a depth of 0.0 Å for F and 1.9 Å for Sn", "hse06_gap_eV": 5.54, "r2scan_rvv10_gap_without_spin_orbit_coupling_eV": 4.07, "spin_orbit_coupling_included": true, "bare_ionisation_energy_eV": 12.5, "bare_electron_affinity_eV": 6.96}, "film": {"formula": "NdB3O6", "space_group": "C2/c", "lattice_lengths_A": [9.736, 8.083, 6.314], "face": "(10-1)", "cells_in_the_ending": 1, "outer_planes_before_relaxing": "B₂O₄, O₂ at 0.6 Å, Nd₂B₂ at 0.9 Å, O₂ at 1.2 Å", "on_the_relaxed_bare_face": "each element's outermost atom lies at a depth of 0.0 Å for O, 0.1 Å for B and 0.9 Å for Nd", "note": "The lattice lengths are the unstrained crystal's, and the bare levels the strained film's.", "hse06_gap_eV": 7.45, "r2scan_rvv10_gap_without_spin_orbit_coupling_eV": 6.28, "spin_orbit_coupling_included": true, "bare_ionisation_energy_eV": 7.7, "bare_electron_affinity_eV": 0.26}, "fit": "1 cell of NdB₃O₆(10-1) on 4 of SnF₄(001), with [010] along [100], in 66.1 Å² and 220 atoms; the film is strained by +3.1% and +0.6% in the plane and −1.0% along its normal", "values": {"valence_offset_eV": 4.32, "conduction_offset_eV": 6.22, "work_of_separation_J_per_m2": 0.28, "shortest_distance_across_A": 2.59, "interface_dipole_eV": -0.48, "alignment": "staggered (type II), with the lower conduction edge in SnF₄ and the higher valence edge in NdB₃O₆"}, "standard_errors": {}, "definitions": {"valence_offset_eV": "The film's valence edge less the substrate's.", "conduction_offset_eV": "The film's conduction edge less the substrate's.", "work_of_separation_J_per_m2": "The energy to part the interface into two relaxed slabs, with the film still strained.", "shortest_distance_across_A": "The shortest distance between an atom of the substrate and one of the film.", "interface_dipole_eV": "How far joining raises the film's levels against the substrate's, from where a common vacuum level puts them."}, "search": ["the learned potential PET-MAD, with D3's dispersion, relaxed 32 placings, and has a work of separation of 0.49 J/m² for this one", "SnF₄ ends, before relaxing and in one cell of its face, in F, SnF₂ at 1.9 Å", "NdB₃O₆ ends, before relaxing and in one cell of its face, in B₂O₄, O₂ at 0.6 Å, Nd₂B₂ at 0.9 Å, O₂ at 1.2 Å", "the potential has no spin, and was given La in place of Nd"], "other_endings": [], "bonding": "shortest distance across 2.59 Å (O–F, the film's atom first); contacts within 1.17 times their covalent radii and 0.7 Å of both atoms' shortest: Nd–F 3.0 per nm² at 2.63–2.64 Å", "structure": {"cell_A": [[8.129, 0.0, 0.0], [0.0, 8.129, 0.0], [0.0, 0.0, 51.84]], "symbols": "F Sn F F F F Sn F F F F Sn F F F F Sn F F F F Sn F F F F Sn F F F F Sn F F F F Sn F F F F Sn F F F F Sn F F F F Sn F F F F Sn F F F F Sn F F F F Sn F F F F Sn F F F F Sn F F F F Sn F F F F Sn F F F F Sn F F F F Sn F F F O O O O B B O O Nd Nd B B O O B B O O O O O O O O B B O O Nd Nd B B O O B B O O O O O O O O B B O O Nd Nd B B O O B B O O O O O O O O B B O O Nd Nd B B O O B B O O O O O O O O B B O O Nd Nd B B O O B B O O O O O O O O B B O O Nd Nd B B O O B B O O O O", "substrate_atoms": 100, "positions_from_the_learned_potential_A": [[8.12, 0.0, 6.75], [8.13, 8.13, 8.63], [8.13, 2.03, 8.61], [2.03, 8.13, 8.61], [4.06, 4.07, 10.52], [2.03, 2.03, 10.65], [2.03, 2.03, 12.54], [2.03, 0.0, 12.54], [0.0, 2.03, 12.54], [2.03, 2.03, 14.44], [0.0, 0.0, 14.44], [0.0, 0.0, 16.34], [0.0, 2.03, 16.34], [2.03, 0.0, 16.34], [4.06, 4.06, 18.24], [2.03, 2.03, 18.25], [2.03, 2.03, 20.15], [2.03, 0.0, 20.15], [0.0, 2.03, 20.15], [2.0, 2.03, 22.06], [0.2, 8.01, 22.19], [0.04, 0.0, 24.06], [0.13, 2.04, 23.99], [2.09, 0.01, 24.42], [4.55, 4.33, 25.88], [8.12, 4.07, 6.75], [8.13, 4.06, 8.63], [8.13, 6.09, 8.61], [2.03, 4.06, 8.61], [4.06, 0.0, 10.52], [2.03, 6.1, 10.65], [2.03, 6.1, 12.54], [2.03, 4.06, 12.54], [0.0, 6.1, 12.54], [2.03, 6.1, 14.44], [0.0, 4.06, 14.44], [0.0, 4.06, 16.34], [0.0, 6.1, 16.34], [2.03, 4.06, 16.34], [4.06, 8.13, 18.24], [2.03, 6.1, 18.25], [2.03, 6.1, 20.15], [2.03, 4.06, 20.15], [0.0, 6.1, 20.15], [2.07, 6.09, 22.06], [0.15, 4.18, 22.15], [8.11, 4.06, 24.02], [0.04, 6.08, 24.36], [2.0, 4.06, 24.43], [4.71, 7.84, 25.83], [4.05, 0.0, 6.75], [4.06, 8.13, 8.63], [4.06, 2.03, 8.61], [6.09, 8.13, 8.61], [8.13, 4.07, 10.52], [6.1, 2.03, 10.65], [6.1, 2.03, 12.54], [6.1, 0.0, 12.54], [4.06, 2.03, 12.54], [6.1, 2.03, 14.44], [4.06, 0.0, 14.44], [4.06, 0.0, 16.34], [4.06, 2.03, 16.34], [6.1, 0.0, 16.34], [8.13, 4.06, 18.24], [6.1, 2.03, 18.25], [6.1, 2.03, 20.15], [6.1, 0.0, 20.15], [4.06, 2.03, 20.15], [6.12, 2.04, 22.05], [3.92, 0.11, 22.16], [4.12, 8.11, 24.02], [4.07, 2.01, 24.37], [6.14, 0.01, 23.74], [7.52, 3.8, 25.83], [4.05, 4.07, 6.75], [4.06, 4.06, 8.63], [4.06, 6.09, 8.61], [6.09, 4.06, 8.61], [8.13, 0.0, 10.52], [6.1, 6.1, 10.65], [6.1, 6.1, 12.54], [6.1, 4.06, 12.54], [4.06, 6.1, 12.54], [6.1, 6.1, 14.44], [4.06, 4.06, 14.44], [4.06, 4.06, 16.34], [4.06, 6.1, 16.34], [6.1, 4.06, 16.34], [8.13, 8.13, 18.24], [6.1, 6.1, 18.25], [6.1, 6.1, 20.15], [6.1, 4.06, 20.15], [4.06, 6.1, 20.15], [6.07, 6.1, 22.05], [3.87, 3.94, 22.2], [4.06, 4.06, 24.07], [3.93, 6.1, 23.97], [6.08, 4.08, 23.75], [7.68, 0.25, 25.88], [7.27, 4.25, 45.04], [4.85, 0.19, 45.01], [6.57, 1.92, 45.06], [5.54, 5.98, 45.09], [7.55, 2.87, 44.93], [4.57, 6.93, 44.94], [3.23, 6.66, 44.77], [0.75, 2.6, 44.73], [1.56, 5.01, 44.17], [2.45, 0.94, 44.18], [6.29, 5.07, 44.3], [5.83, 1.01, 44.27], [0.67, 7.43, 44.03], [3.34, 3.36, 44.07], [4.59, 3.17, 43.62], [7.53, 7.24, 43.62], [5.52, 4.18, 43.39], [6.61, 0.12, 43.37], [4.95, 1.83, 43.3], [7.18, 5.89, 43.34], [3.0, 8.03, 41.93], [0.9, 4.07, 41.87], [2.62, 5.64, 41.9], [1.56, 1.73, 41.91], [3.49, 6.71, 41.7], [0.56, 2.69, 41.7], [7.44, 2.42, 41.39], [4.76, 6.57, 41.36], [5.73, 0.78, 41.07], [6.45, 4.84, 41.11], [2.24, 0.79, 41.02], [1.83, 4.83, 40.97], [4.73, 3.23, 40.71], [7.45, 7.15, 40.74], [0.57, 7.03, 40.33], [3.49, 2.94, 40.33], [1.41, 0.01, 40.11], [2.47, 3.86, 40.09], [1.09, 5.72, 40.05], [3.21, 1.55, 40.16], [7.03, 3.73, 38.83], [4.91, 7.9, 38.72], [6.72, 1.32, 38.76], [5.65, 5.6, 38.78], [7.55, 2.43, 38.56], [4.63, 6.51, 38.56], [3.4, 6.18, 38.19], [0.67, 2.34, 38.14], [1.64, 4.62, 37.85], [2.42, 0.53, 37.91], [6.3, 4.63, 37.91], [5.89, 0.53, 37.85], [0.65, 7.11, 37.58], [3.38, 2.81, 37.62], [4.64, 2.72, 37.2], [7.56, 6.78, 37.2], [5.47, 3.84, 37.0], [6.53, 7.69, 36.97], [5.15, 1.42, 36.93], [7.28, 5.38, 37.04], [2.97, 7.56, 35.71], [0.85, 3.6, 35.61], [2.65, 5.15, 35.64], [1.59, 1.3, 35.67], [3.49, 6.26, 35.44], [0.57, 2.21, 35.44], [7.47, 1.88, 35.07], [4.74, 6.17, 35.03], [5.71, 0.32, 34.73], [6.48, 4.36, 34.79], [2.23, 0.33, 34.79], [1.82, 4.35, 34.74], [4.72, 2.81, 34.46], [7.45, 6.64, 34.5], [0.57, 6.55, 34.08], [3.49, 2.47, 34.09], [1.41, 7.66, 33.88], [2.47, 3.39, 33.86], [1.09, 5.25, 33.82], [3.21, 1.08, 33.92], [7.21, 3.39, 32.44], [5.05, 7.46, 32.39], [6.64, 1.04, 32.43], [5.61, 5.1, 32.44], [7.59, 2.03, 32.23], [4.66, 6.1, 32.24], [3.38, 5.87, 31.98], [0.73, 1.8, 31.91], [1.71, 4.17, 31.51], [2.42, 0.1, 31.52], [6.33, 4.21, 31.53], [5.93, 0.14, 31.5], [0.71, 6.53, 31.27], [3.44, 2.45, 31.31], [4.69, 2.29, 30.87], [7.59, 6.36, 30.86], [5.58, 3.33, 30.65], [6.7, 7.4, 30.63], [5.1, 0.96, 30.58], [7.18, 5.02, 30.61], [3.1, 7.17, 29.37], [1.06, 3.11, 29.36], [2.73, 4.79, 29.27], [1.43, 0.73, 29.28], [3.56, 5.88, 29.02], [0.6, 1.81, 29.03], [7.48, 1.71, 28.55], [4.81, 5.77, 28.55], [5.77, 0.01, 28.25], [6.52, 4.07, 28.27], [2.28, 8.01, 28.39], [1.88, 3.95, 28.38], [4.87, 2.36, 27.89], [7.42, 6.42, 27.9], [0.62, 6.16, 27.73], [3.54, 2.1, 27.73], [1.59, 7.11, 27.53], [2.57, 3.03, 27.52], [0.92, 4.8, 27.7], [3.25, 0.73, 27.71]], "relaxed_positions_A": [[8.12, 0.0, 6.75], [8.13, 8.13, 8.63], [8.13, 2.03, 8.61], [2.03, 8.13, 8.61], [4.06, 4.07, 10.52], [2.03, 2.03, 10.65], [2.03, 2.03, 12.54], [2.03, 0.0, 12.54], [0.0, 2.03, 12.54], [2.03, 2.03, 14.44], [0.0, 0.0, 14.44], [0.0, 0.0, 16.34], [0.0, 2.03, 16.34], [2.03, 0.0, 16.34], [4.06, 4.06, 18.24], [2.03, 2.03, 18.25], [2.03, 2.03, 20.15], [2.03, 0.0, 20.15], [0.0, 2.03, 20.15], [1.98, 2.02, 22.03], [0.23, 7.95, 22.29], [0.04, 0.01, 24.15], [0.14, 2.04, 23.93], [2.1, 0.0, 24.44], [4.52, 4.44, 25.93], [8.12, 4.07, 6.75], [8.13, 4.06, 8.63], [8.13, 6.09, 8.61], [2.03, 4.06, 8.61], [4.06, 0.0, 10.52], [2.03, 6.1, 10.65], [2.03, 6.1, 12.54], [2.03, 4.06, 12.54], [0.0, 6.1, 12.54], [2.03, 6.1, 14.44], [0.0, 4.06, 14.44], [0.0, 4.06, 16.34], [0.0, 6.1, 16.34], [2.03, 4.06, 16.34], [4.06, 8.13, 18.24], [2.03, 6.1, 18.25], [2.03, 6.1, 20.15], [2.03, 4.06, 20.15], [0.0, 6.1, 20.15], [2.09, 6.08, 22.03], [0.15, 4.22, 22.26], [8.08, 4.05, 24.13], [0.01, 6.08, 24.43], [1.98, 4.06, 24.44], [4.81, 7.69, 25.86], [4.05, 0.0, 6.75], [4.06, 8.13, 8.63], [4.06, 2.03, 8.61], [6.09, 8.13, 8.61], [8.13, 4.07, 10.52], [6.1, 2.03, 10.65], [6.1, 2.03, 12.54], [6.1, 0.0, 12.54], [4.06, 2.03, 12.54], [6.1, 2.03, 14.44], [4.06, 0.0, 14.44], [4.06, 0.0, 16.34], [4.06, 2.03, 16.34], [6.1, 0.0, 16.34], [8.13, 4.06, 18.24], [6.1, 2.03, 18.25], [6.1, 2.03, 20.15], [6.1, 0.0, 20.15], [4.06, 2.03, 20.15], [6.13, 2.05, 22.03], [3.93, 0.16, 22.27], [4.14, 8.11, 24.13], [4.08, 2.01, 24.44], [6.15, 0.04, 23.76], [7.42, 3.65, 25.87], [4.05, 4.07, 6.75], [4.06, 4.06, 8.63], [4.06, 6.09, 8.61], [6.09, 4.06, 8.61], [8.13, 0.0, 10.52], [6.1, 6.1, 10.65], [6.1, 6.1, 12.54], [6.1, 4.06, 12.54], [4.06, 6.1, 12.54], [6.1, 6.1, 14.44], [4.06, 4.06, 14.44], [4.06, 4.06, 16.34], [4.06, 6.1, 16.34], [6.1, 4.06, 16.34], [8.13, 8.13, 18.24], [6.1, 6.1, 18.25], [6.1, 6.1, 20.15], [6.1, 4.06, 20.15], [4.06, 6.1, 20.15], [6.07, 6.11, 22.03], [3.85, 3.88, 22.29], [4.04, 4.07, 24.16], [3.93, 6.1, 23.92], [6.06, 4.1, 23.76], [7.69, 0.36, 25.93], [7.27, 4.24, 44.82], [4.84, 0.18, 44.79], [6.57, 1.91, 44.84], [5.53, 5.97, 44.87], [7.55, 2.85, 44.71], [4.56, 6.92, 44.72], [3.23, 6.65, 44.54], [0.75, 2.59, 44.51], [1.55, 5.0, 43.94], [2.44, 0.93, 43.95], [6.29, 5.06, 44.08], [5.82, 0.99, 44.04], [0.66, 7.42, 43.81], [3.33, 3.35, 43.84], [4.59, 3.16, 43.4], [7.53, 7.23, 43.39], [5.51, 4.17, 43.17], [6.6, 0.11, 43.15], [4.94, 1.82, 43.07], [7.17, 5.88, 43.11], [3.0, 8.02, 41.7], [0.89, 4.05, 41.65], [2.61, 5.63, 41.68], [1.55, 1.72, 41.69], [3.48, 6.7, 41.48], [0.56, 2.68, 41.47], [7.43, 2.41, 41.16], [4.75, 6.56, 41.14], [5.72, 0.77, 40.84], [6.44, 4.83, 40.89], [2.23, 0.78, 40.79], [1.82, 4.82, 40.75], [4.72, 3.22, 40.49], [7.44, 7.14, 40.52], [0.56, 7.02, 40.1], [3.48, 2.92, 40.11], [1.4, -0.0, 39.89], [2.46, 3.85, 39.87], [1.08, 5.71, 39.83], [3.2, 1.54, 39.93], [7.02, 3.72, 38.6], [4.91, 7.89, 38.5], [6.71, 1.31, 38.53], [5.64, 5.59, 38.56], [7.54, 2.42, 38.33], [4.62, 6.5, 38.34], [3.4, 6.17, 37.96], [0.67, 2.33, 37.92], [1.63, 4.61, 37.62], [2.41, 0.52, 37.69], [6.29, 4.62, 37.68], [5.88, 0.51, 37.63], [0.64, 7.1, 37.35], [3.38, 2.8, 37.39], [4.63, 2.71, 36.98], [7.55, 6.76, 36.98], [5.46, 3.82, 36.77], [6.52, 7.67, 36.75], [5.14, 1.41, 36.71], [7.27, 5.37, 36.82], [2.96, 7.55, 35.49], [0.84, 3.59, 35.38], [2.64, 5.14, 35.42], [1.58, 1.29, 35.44], [3.48, 6.25, 35.22], [0.56, 2.2, 35.22], [7.46, 1.87, 34.85], [4.73, 6.16, 34.8], [5.7, 0.31, 34.51], [6.48, 4.35, 34.57], [2.22, 0.32, 34.57], [1.82, 4.34, 34.51], [4.71, 2.8, 34.24], [7.44, 6.63, 34.28], [0.56, 6.54, 33.86], [3.48, 2.46, 33.86], [1.4, 7.65, 33.66], [2.46, 3.37, 33.63], [1.08, 5.24, 33.59], [3.2, 1.07, 33.7], [7.2, 3.39, 32.32], [5.05, 7.46, 32.26], [6.64, 1.02, 32.3], [5.6, 5.09, 32.31], [7.6, 2.03, 32.11], [4.65, 6.09, 32.11], [3.37, 5.88, 31.81], [0.73, 1.82, 31.75], [1.71, 4.17, 31.4], [2.41, 0.1, 31.42], [6.33, 4.2, 31.42], [5.93, 0.13, 31.39], [0.73, 6.53, 31.1], [3.41, 2.45, 31.14], [4.67, 2.29, 30.74], [7.6, 6.35, 30.73], [5.58, 3.32, 30.52], [6.69, 7.38, 30.5], [5.09, 0.95, 30.46], [7.18, 5.01, 30.5], [3.13, 7.2, 29.27], [1.01, 3.15, 29.25], [2.68, 4.82, 29.2], [1.48, 0.77, 29.2], [3.56, 5.88, 28.97], [0.59, 1.81, 28.97], [7.46, 1.67, 28.53], [4.83, 5.74, 28.54], [5.74, -0.02, 28.3], [6.55, 4.05, 28.32], [2.29, 8.03, 28.31], [1.87, 3.96, 28.29], [4.91, 2.34, 27.79], [7.39, 6.4, 27.81], [0.59, 6.17, 27.64], [3.57, 2.1, 27.64], [1.56, 7.13, 27.46], [2.6, 3.05, 27.45], [0.92, 4.8, 27.55], [3.26, 0.73, 27.58]], "largest_force_eV_per_A": 0.035}, "notes_on_the_results": {"warnings": ["In the slab of NdB₃O₆, the elements' potentials have shifted from the bulk's by amounts that differ by 0.31 eV, and their mean places its edges.", "In the joined cell, through much of the slab of NdB₃O₆, some distances between neighbours have changed by about 0.3 Å beyond any strain, so it may no longer have the structure that is named."]}, "run_times": ["structure search with the learned potential PET-MAD and D3 (220 atoms): 1,059 s on 16 vCPUs (AMD EPYC).", "r²SCAN+rVV10 potentials and edges of a bulk crystal in our DFT code, 2 runs (5 to 20 atoms): 5 to 10 s each on 16 vCPUs (AMD EPYC).", "HSE06 band edges of a bulk crystal in our DFT code (5 atoms): 6 s on 16 vCPUs (AMD EPYC).", "HSE06 band edges of a bulk crystal in our DFT code (20 atoms): 57 s on 16 vCPUs (AMD EPYC).", "r²SCAN+rVV10 relaxation of a slab in our DFT code, 3 runs (100 to 220 atoms): 76 to 762 s each on 16 vCPUs (Intel Xeon).", "r²SCAN+rVV10 single point of a slab in our DFT code, 3 runs (100 to 220 atoms): 101 to 712 s each on 16 vCPUs (Intel Xeon)."]}